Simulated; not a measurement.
{"material": "Pnma YCuS₂(100) on P4bm Ba₂TiSi₂O₈(110)", "family": "junctions of semiconductors and insulators", "design": {"substrate": "Ba2TiSi2O8", "film": "YCuS2", "fit": 1}, "method": "One abrupt interface between two stoichiometric slabs in vacuum, at 0 K, with the film strained to the substrate. Indices are on the axes of each space group's standard setting. Each crystal was relaxed beforehand in r²SCAN+rVV10 in VASP. The learned potential PET-MAD ranked its faces and endings, and with D3 chose the arrangement, and but for magnetic metals and some other magnets set the film's thinning and inner displacements and each slab's far face, which DFT holds as they are. r²SCAN+rVV10 in our DFT code (PAW, 480 eV, dipole correction) relaxed up to 6 Å on each side of the interface, and the same atoms of each slab alone, for up to three pairs of endings. The values are those of the pair with the highest work of separation less the cost of its two cuts, which is the potential's less what the bare slabs gain in DFT. Band edges are those of the unstrained bulk crystals in HSE06, plus any spin–orbit shift from r²SCAN in VASP, lined up by the atoms' potentials in each slab's middle, and followed to the interface along any field there.", "check_against_measurements": {"summary": "The valence offsets were compared with published measurements on 103 pairs, whatever face was measured, and the conduction offsets on 40, many of them derived from measured gaps. They were 0.91 and 0.93 eV off (root mean square). Half of the valence offsets were within 0.38 eV, but 19 missed by over 1 eV, and the worst by 3.9 eV. Sorted afterwards, those with a face that is said to be made neutral by a partly filled plane, or with a warning of a field, did no better than predicting no change, and those with a gap of over 6 eV were about 1.2 eV off. The work and the dipole are unchecked. About a fifth of the library was added after this comparison: most of its magnets, ordered alloys and semimetals, every crystal of over 24 atoms, and those with Pr, Nd or a noble gas.", "properties": {"valence offset": {"bar": "missed, with a mean error in a change of 0.92 eV, against a bar of 0.35 and 1.76 for predicting no change", "least_change_taken_as_resolved": "0.95 eV"}, "conduction offset": {"bar": "missed, with a mean error in a change of 0.70 eV, against a bar of 0.35 and 1.42 for predicting no change", "least_change_taken_as_resolved": "0.95 eV"}}}, "warnings": ["Only those faces of Ba₂TiSi₂O₈ that have small cells were tried, so it may have one of lower energy.", "Nothing tests how far the two crystals would react in time, or whether this interface could be grown. Other faces, endings or oxygen contents can give very different values."], "caution": "Some of these results are doubtful; see the notes after them.", "substrate": {"formula": "Ba2TiSi2O8", "space_group": "P4bm", "lattice_lengths_A": [8.534, 8.534, 5.156], "face": "(110)", "cells_in_the_ending": 1, "outer_planes_before_relaxing": "TiO, BaO₂ at 0.8 Å, SiO₃ at 1.6 Å (the cut goes through a plane of Ti₂O₂, and leaves it partly filled, with TiO)", "on_the_relaxed_bare_face": "each element's outermost atom lies at a depth of 0.0 Å for O, 1.0 Å for Ti, 1.8 Å for Ba and 2.3 Å for Si", "hse06_gap_eV": 5.86, "r2scan_rvv10_gap_without_spin_orbit_coupling_eV": 4.41, "spin_orbit_coupling_included": true, "bare_ionisation_energy_eV": 7.83, "bare_electron_affinity_eV": 1.97}, "film": {"formula": "YCuS2", "space_group": "Pnma", "lattice_lengths_A": [13.398, 3.93, 6.229], "face": "(100)", "cells_in_the_ending": 1, "outer_planes_before_relaxing": "S, Y at 0.9 Å, CuS at 2.2 Å", "on_the_relaxed_bare_face": "each element's outermost atom lies at a depth of 0.0 Å for S, 1.1 Å for Y and 2.1 Å for Cu", "note": "The lattice lengths are the unstrained crystal's, and the bare levels the strained film's.", "hse06_gap_eV": 2.65, "r2scan_rvv10_gap_without_spin_orbit_coupling_eV": 1.89, "spin_orbit_coupling_included": true, "bare_ionisation_energy_eV": 6.23, "bare_electron_affinity_eV": 3.58}, "fit": "5 cells of YCuS₂(100) on 2 of Ba₂TiSi₂O₈(110), with [02-1] along [001], in 124.5 Å² and 276 atoms; the film is strained by +3.4% and −1.6% in the plane and −0.8% along its normal", "values": {"valence_offset_eV": 3.16, "conduction_offset_eV": -0.05, "work_of_separation_J_per_m2": 0.99, "shortest_distance_across_A": 2.16, "interface_dipole_eV": 1.56, "alignment": "between types I and II, as the two conduction edges are nearly level"}, "standard_errors": {"valence_offset_eV": 0.06, "conduction_offset_eV": 0.06, "interface_dipole_eV": 0.06}, "definitions": {"valence_offset_eV": "The film's valence edge less the substrate's.", "conduction_offset_eV": "The film's conduction edge less the substrate's.", "work_of_separation_J_per_m2": "The energy to part the interface into two relaxed slabs, with the film still strained.", "shortest_distance_across_A": "The shortest distance between an atom of the substrate and one of the film.", "interface_dipole_eV": "How far joining raises the film's levels against the substrate's, from where a common vacuum level puts them.", "standard_errors": "Rough allowances for tied endings, a field in a slab, charge in r²SCAN's bands or a semimetal's gap on the k-mesh. They aren't statistical, and leave out the method's own error."}, "search": ["the learned potential PET-MAD, with D3's dispersion, relaxed 32 placings, and has a work of separation of 1.07 J/m² for this one", "Ba₂TiSi₂O₈ ends, before relaxing and in one cell of its face, in TiO, BaO₂ at 0.8 Å, SiO₃ at 1.6 Å (the cut goes through a plane of Ti₂O₂, and leaves it partly filled, with TiO)", "YCuS₂ ends, before relaxing and in one cell of its face, in S, Y at 0.9 Å, CuS at 2.2 Å"], "other_endings": [], "bonding": "shortest distance across 2.16 Å (Y–O, the film's atom first); contacts within 1.17 times their covalent radii and 0.7 Å of both atoms' shortest: Y–O 4.0 per nm² at 2.16–2.37 Å, S–Ti 2.4 per nm² at 2.44–2.64 Å, S–Ba 1.6 per nm² at 3.13–3.17 Å, Y–Ba 0.8 per nm² at 3.86 Å", "structure": {"cell_A": [[-10.313, 0.0, 0.0], [-5.156, -12.069, 0.0], [0.0, 0.0, 51.84]], "symbols": "Ti O O O Ba Si O O O Ba Ba Si Si O O O O O O O Si Ba O O Ti Ti O O O O Ba Si O O O Ba Ba Si Si O O O O O O O Si Ba O O Ti Ti O O O O Ba Si O O O Ba Ba Si Si O O O O O O O Si Ba O O Ti O Ti O O O Ba Si O O O Ba Ba Si Si O O O O O O O Si Ba O O Ti Ti O O O O Ba Si O O O Ba Ba Si Si O O O O O O O Si Ba O O Ti Ti O O O O Ba Si O O O Ba Ba Si Si O O O O O O O Si Ba O O Ti O S Y Cu S S Cu Y S S Y Cu S S Cu Y S S Y Cu S S Cu Y S S Y Cu S S Cu Y S S Y Cu S S Cu Y S S Y Cu S S Cu Y S S Y Cu S S Cu Y S S Y Cu S S Cu Y S S Y Cu S S Cu Y S S Y Cu S S Cu Y S S Y Cu S S Cu Y S S Y Cu S S Cu Y S S Y Cu S S Cu Y S S Y Cu S S Cu Y S S Y Cu S S Cu Y S", "substrate_atoms": 156, "positions_from_the_learned_potential_A": [[-7.54, -5.97, 7.12], [-9.1, -5.48, 6.71], [-7.41, -7.64, 7.61], [-7.44, -10.41, 8.01], [-4.94, -2.91, 8.0], [-7.97, -9.01, 8.46], [-9.53, -8.76, 8.61], [-7.0, -4.88, 8.51], [-6.77, -1.33, 8.53], [-5.08, -7.01, 10.3], [-5.39, -11.02, 9.47], [-7.72, -4.52, 9.99], [-7.55, -1.5, 9.91], [-7.21, -8.72, 9.95], [-7.14, -3.06, 10.41], [-9.3, -4.49, 9.86], [-9.15, -1.42, 9.81], [-6.94, -0.7, 11.18], [-7.15, -5.53, 11.09], [-9.28, -9.08, 11.56], [-7.7, -9.04, 11.5], [-5.04, -2.66, 12.04], [-6.99, -10.36, 12.12], [-7.01, -7.8, 12.32], [-2.39, 0.0, 12.95], [-7.55, -6.03, 12.95], [-4.09, 0.0, 12.95], [-9.25, -6.03, 12.95], [-6.99, -1.71, 13.73], [-6.99, -4.32, 13.73], [-5.17, -9.05, 13.87], [-7.67, -3.02, 14.42], [-9.26, -3.02, 14.45], [-6.99, -11.29, 14.66], [-6.99, -6.82, 14.66], [-5.17, -0.93, 15.96], [-5.17, -5.11, 15.96], [-7.67, -10.6, 15.96], [-7.67, -7.51, 15.96], [-7.06, -3.02, 15.96], [-7.06, -9.05, 15.96], [-9.26, -10.57, 15.96], [-9.26, -7.53, 15.96], [-6.99, -6.82, 17.27], [-6.99, -11.29, 17.27], [-9.26, -3.02, 17.48], [-7.67, -3.02, 17.51], [-5.17, -9.05, 18.05], [-6.99, -4.32, 18.2], [-6.99, -1.71, 18.2], [-7.55, -6.03, 18.98], [-2.39, 0.0, 18.98], [-9.25, -6.03, 18.98], [-4.09, 0.0, 18.98], [-6.99, -7.81, 19.81], [-6.95, -10.41, 19.98], [-5.04, -2.84, 19.88], [-7.64, -9.08, 20.6], [-9.23, -9.1, 20.55], [-7.11, -5.47, 20.82], [-6.89, -0.69, 20.72], [-5.07, -7.02, 21.87], [-5.13, -11.08, 22.05], [-7.77, -4.5, 21.93], [-7.58, -1.48, 21.98], [-7.16, -8.98, 22.25], [-7.07, -3.05, 21.61], [-9.35, -4.37, 21.89], [-9.18, -1.37, 21.9], [-6.96, -1.22, 23.42], [-7.24, -4.93, 23.44], [-8.72, -7.23, 23.48], [-7.92, -8.67, 23.73], [-5.27, -2.98, 24.03], [-8.96, -9.84, 24.08], [-6.88, -8.22, 24.89], [-8.23, -5.92, 24.74], [-9.75, -5.01, 24.93], [-12.7, -5.97, 7.12], [-3.94, -5.48, 6.71], [-12.56, -7.64, 7.61], [-12.6, -10.41, 8.01], [-10.1, -2.91, 8.0], [-13.13, -9.01, 8.46], [-4.38, -8.76, 8.61], [-12.16, -4.88, 8.51], [-1.62, -1.33, 8.53], [-10.24, -7.01, 10.3], [-10.55, -11.02, 9.47], [-2.56, -4.52, 9.99], [-2.4, -1.5, 9.91], [-12.36, -8.72, 9.95], [-1.98, -3.06, 10.41], [-4.15, -4.49, 9.86], [-4.0, -1.42, 9.81], [-1.78, -0.7, 11.18], [-12.3, -5.53, 11.09], [-4.12, -9.08, 11.56], [-12.85, -9.04, 11.5], [-10.19, -2.66, 12.04], [-12.15, -10.36, 12.12], [-12.17, -7.8, 12.32], [-7.55, 0.0, 12.95], [-12.7, -6.03, 12.95], [-9.25, 0.0, 12.95], [-4.09, -6.03, 12.95], [-1.83, -1.71, 13.73], [-12.14, -4.32, 13.73], [-10.32, -9.05, 13.87], [-2.51, -3.02, 14.42], [-4.1, -3.02, 14.45], [-12.14, -11.29, 14.66], [-12.14, -6.82, 14.66], [-10.32, -0.93, 15.96], [-10.32, -5.11, 15.96], [-12.83, -10.6, 15.96], [-12.83, -7.51, 15.96], [-1.91, -3.02, 15.96], [-12.22, -9.05, 15.96], [-14.42, -10.57, 15.96], [-4.1, -7.53, 15.96], [-12.14, -6.82, 17.27], [-12.14, -11.29, 17.27], [-4.1, -3.02, 17.48], [-2.51, -3.02, 17.51], [-10.32, -9.05, 18.05], [-12.14, -4.32, 18.2], [-1.83, -1.71, 18.2], [-12.7, -6.03, 18.98], [-7.55, 0.0, 18.98], [-4.09, -6.03, 18.98], [-9.25, 0.0, 18.98], [-12.11, -7.75, 19.64], [-12.12, -10.34, 19.75], [-10.33, -2.85, 19.87], [-12.77, -9.02, 20.41], [-4.04, -9.02, 20.44], [-12.27, -5.24, 20.73], [-1.91, -0.92, 20.63], [-10.25, -6.81, 21.41], [-10.26, -11.18, 21.91], [-2.46, -4.6, 22.13], [-2.44, -1.45, 22.08], [-12.07, -8.82, 21.88], [-1.88, -3.05, 22.13], [-4.04, -4.64, 22.31], [-4.04, -1.52, 22.14], [-1.62, -0.7, 23.21], [-11.93, -5.38, 23.31], [-3.9, -8.93, 23.38], [-12.65, -9.08, 23.43], [-10.23, -2.56, 23.92], [-11.88, -10.44, 23.85], [-11.68, -8.0, 24.28], [-11.39, -6.24, 24.88], [-12.69, -5.96, 25.92], [-6.11, -8.88, 45.13], [-9.5, -1.81, 44.06], [-5.49, -9.57, 43.06], [-14.22, -11.32, 42.94], [-7.57, -10.16, 41.81], [-5.98, -11.89, 41.82], [-7.03, -7.71, 40.61], [-0.24, -0.46, 39.69], [-5.91, -8.91, 38.48], [-6.5, -11.34, 37.55], [-6.53, -8.24, 36.38], [-14.3, -11.3, 36.27], [-7.53, -10.08, 35.26], [-10.14, -1.08, 35.14], [-5.01, -10.04, 33.97], [-0.45, -0.4, 33.05], [-6.12, -8.85, 31.83], [-9.62, -1.61, 30.95], [-5.59, -9.51, 29.69], [-14.28, -11.24, 29.77], [-7.57, -10.13, 28.53], [-5.94, -11.81, 28.43], [-6.87, -7.98, 27.09], [-10.47, -0.58, 26.38], [-10.24, -4.05, 45.13], [-8.47, -9.05, 44.06], [-9.62, -4.74, 43.06], [-8.03, -6.5, 42.94], [-11.7, -5.33, 41.81], [-10.11, -7.07, 41.82], [-11.15, -2.88, 40.61], [-9.52, -7.7, 39.69], [-10.04, -4.08, 38.48], [-10.63, -6.51, 37.55], [-10.66, -3.41, 36.38], [-8.11, -6.47, 36.27], [-11.65, -5.26, 35.26], [-9.1, -8.32, 35.14], [-9.13, -5.22, 33.97], [-9.73, -7.64, 33.05], [-10.24, -4.02, 31.83], [-8.61, -8.87, 30.82], [-9.48, -4.67, 29.78], [-7.97, -6.5, 29.54], [-11.65, -5.21, 28.72], [-10.05, -7.0, 28.63], [-11.23, -2.72, 27.67], [-9.56, -7.42, 26.46], [-9.21, -11.3, 45.13], [-2.28, -4.22, 44.06], [-8.58, -11.99, 43.06], [-1.84, -1.67, 42.94], [-5.51, -0.51, 41.81], [-3.92, -2.24, 41.82], [-10.12, -10.12, 40.61], [-3.34, -2.88, 39.69], [-9.01, -11.33, 38.48], [-4.44, -1.69, 37.55], [-9.63, -10.65, 36.38], [-1.92, -1.65, 36.27], [-5.47, -0.43, 35.26], [-2.92, -3.5, 35.14], [-2.95, -0.39, 33.97], [-3.54, -2.81, 33.05], [-9.21, -11.26, 31.83], [-2.45, -4.01, 30.94], [-8.73, -11.89, 29.67], [-1.9, -1.53, 29.75], [-5.55, -0.4, 28.5], [-4.0, -2.18, 28.46], [-10.68, -9.71, 25.5], [-3.23, -2.87, 26.4], [-3.02, -6.47, 45.13], [-11.56, -11.46, 44.06], [-12.71, -7.16, 43.06], [-11.12, -8.91, 42.94], [-4.48, -7.75, 41.81], [-13.2, -9.48, 41.82], [-3.94, -5.29, 40.61], [-12.62, -10.12, 39.69], [-2.82, -6.5, 38.48], [-13.72, -8.93, 37.55], [-3.44, -5.82, 36.38], [-11.2, -8.89, 36.27], [-4.44, -7.67, 35.26], [-12.2, -10.74, 35.14], [-12.23, -7.63, 33.97], [-12.82, -10.06, 33.05], [-3.02, -6.44, 31.83], [-11.67, -11.25, 30.86], [-12.19, -7.01, 30.06], [-11.07, -8.88, 29.63], [-4.59, -7.67, 28.55], [-13.16, -9.21, 28.7], [-3.81, -5.3, 27.4], [-13.04, -9.94, 26.59], [-7.14, -1.64, 45.13], [-5.37, -6.64, 44.06], [-6.52, -2.33, 43.06], [-4.94, -4.08, 42.94], [-8.6, -2.92, 41.81], [-7.01, -4.65, 41.82], [-8.06, -0.47, 40.61], [-6.43, -5.29, 39.69], [-6.94, -1.67, 38.48], [-7.53, -4.1, 37.55], [-7.56, -0.99, 36.38], [-5.02, -4.06, 36.27], [-8.56, -2.84, 35.26], [-6.01, -5.91, 35.14], [-6.04, -2.8, 33.97], [-6.63, -5.23, 33.05], [-7.15, -1.61, 31.83], [-5.55, -6.45, 30.87], [-6.51, -2.18, 29.69], [-4.95, -4.04, 29.61], [-8.6, -2.83, 28.6], [-7.02, -4.6, 28.52], [-8.12, -0.21, 27.55], [-6.47, -5.3, 26.37]], "relaxed_positions_A": [[-7.54, -5.97, 7.12], [-9.1, -5.48, 6.71], [-7.41, -7.64, 7.61], [-7.44, -10.41, 8.01], [-4.94, -2.91, 8.0], [-7.97, -9.01, 8.46], [-9.53, -8.76, 8.61], [-7.0, -4.88, 8.51], [-6.77, -1.33, 8.53], [-5.08, -7.01, 10.3], [-5.39, -11.02, 9.47], [-7.72, -4.52, 9.99], [-7.55, -1.5, 9.91], [-7.21, -8.72, 9.95], [-7.14, -3.06, 10.41], [-9.3, -4.49, 9.86], [-9.15, -1.42, 9.81], [-6.94, -0.7, 11.18], [-7.15, -5.53, 11.09], [-9.28, -9.08, 11.56], [-7.7, -9.04, 11.5], [-5.04, -2.66, 12.04], [-6.99, -10.36, 12.12], [-7.01, -7.8, 12.32], [-2.39, 0.0, 12.95], [-7.55, -6.03, 12.95], [-4.09, 0.0, 12.95], [-9.25, -6.03, 12.95], [-6.99, -1.71, 13.73], [-6.99, -4.32, 13.73], [-5.17, -9.05, 13.87], [-7.67, -3.02, 14.42], [-9.26, -3.02, 14.45], [-6.99, -11.29, 14.66], [-6.99, -6.82, 14.66], [-5.17, -0.93, 15.96], [-5.17, -5.11, 15.96], [-7.67, -10.6, 15.96], [-7.67, -7.51, 15.96], [-7.06, -3.02, 15.96], [-7.06, -9.05, 15.96], [-9.26, -10.57, 15.96], [-9.26, -7.53, 15.96], [-6.99, -6.82, 17.27], [-6.99, -11.29, 17.27], [-9.26, -3.02, 17.48], [-7.67, -3.02, 17.51], [-5.17, -9.05, 18.05], [-6.99, -4.32, 18.2], [-6.99, -1.71, 18.2], [-7.55, -6.03, 18.98], [-2.39, 0.0, 18.98], [-9.25, -6.03, 18.98], [-4.09, 0.0, 18.98], [-7.0, -7.81, 19.8], [-6.96, -10.41, 19.97], [-5.06, -2.92, 19.9], [-7.65, -9.07, 20.6], [-9.24, -9.1, 20.54], [-7.08, -5.44, 20.79], [-6.92, -0.69, 20.72], [-5.09, -7.03, 21.95], [-5.15, -11.07, 22.07], [-7.77, -4.5, 21.92], [-7.59, -1.48, 21.99], [-7.16, -8.97, 22.24], [-7.09, -3.04, 21.62], [-9.35, -4.39, 21.86], [-9.19, -1.37, 21.92], [-6.94, -1.19, 23.41], [-7.23, -4.95, 23.41], [-8.73, -7.21, 23.45], [-7.94, -8.64, 23.71], [-5.28, -2.99, 24.02], [-8.96, -9.82, 24.05], [-6.92, -8.16, 24.88], [-8.22, -5.92, 24.75], [-9.73, -5.0, 24.93], [-12.7, -5.97, 7.12], [-3.94, -5.48, 6.71], [-12.56, -7.64, 7.61], [-12.6, -10.41, 8.01], [-10.1, -2.91, 8.0], [-13.13, -9.01, 8.46], [-4.38, -8.76, 8.61], [-12.16, -4.88, 8.51], [-1.62, -1.33, 8.53], [-10.24, -7.01, 10.3], [-10.55, -11.02, 9.47], [-2.56, -4.52, 9.99], [-2.4, -1.5, 9.91], [-12.36, -8.72, 9.95], [-1.98, -3.06, 10.41], [-4.15, -4.49, 9.86], [-4.0, -1.42, 9.81], [-1.78, -0.7, 11.18], [-12.3, -5.53, 11.09], [-4.12, -9.08, 11.56], [-12.85, -9.04, 11.5], [-10.19, -2.66, 12.04], [-12.15, -10.36, 12.12], [-12.17, -7.8, 12.32], [-7.55, 0.0, 12.95], [-12.7, -6.03, 12.95], [-9.25, 0.0, 12.95], [-4.09, -6.03, 12.95], [-1.83, -1.71, 13.73], [-12.14, -4.32, 13.73], [-10.32, -9.05, 13.87], [-2.51, -3.02, 14.42], [-4.1, -3.02, 14.45], [-12.14, -11.29, 14.66], [-12.14, -6.82, 14.66], [-10.32, -0.93, 15.96], [-10.32, -5.11, 15.96], [-12.83, -10.6, 15.96], [-12.83, -7.51, 15.96], [-1.91, -3.02, 15.96], [-12.22, -9.05, 15.96], [-14.42, -10.57, 15.96], [-4.1, -7.53, 15.96], [-12.14, -6.82, 17.27], [-12.14, -11.29, 17.27], [-4.1, -3.02, 17.48], [-2.51, -3.02, 17.51], [-10.32, -9.05, 18.05], [-12.14, -4.32, 18.2], [-1.83, -1.71, 18.2], [-12.7, -6.03, 18.98], [-7.55, 0.0, 18.98], [-4.09, -6.03, 18.98], [-9.25, 0.0, 18.98], [-12.13, -7.75, 19.64], [-12.14, -10.34, 19.73], [-10.34, -2.84, 19.89], [-12.79, -9.02, 20.41], [-4.07, -9.01, 20.45], [-12.27, -5.24, 20.72], [-1.9, -0.92, 20.62], [-10.27, -6.82, 21.42], [-10.27, -11.19, 21.9], [-2.46, -4.6, 22.13], [-2.46, -1.46, 22.07], [-12.08, -8.87, 21.89], [-1.89, -3.05, 22.12], [-4.05, -4.63, 22.29], [-4.06, -1.53, 22.09], [-1.66, -0.69, 23.21], [-11.92, -5.37, 23.3], [-3.89, -8.95, 23.39], [-12.63, -9.1, 23.44], [-10.26, -2.56, 23.94], [-11.85, -10.45, 23.88], [-11.67, -8.0, 24.26], [-11.37, -6.25, 24.88], [-12.69, -5.98, 25.9], [-6.08, -8.9, 45.11], [-9.47, -1.82, 44.04], [-5.46, -9.59, 43.04], [-14.19, -11.34, 42.92], [-7.54, -10.18, 41.79], [-5.95, -11.91, 41.8], [-7.0, -7.72, 40.59], [-0.21, -0.48, 39.68], [-5.88, -8.93, 38.46], [-6.47, -11.36, 37.53], [-6.5, -8.25, 36.36], [-14.27, -11.32, 36.25], [-7.5, -10.1, 35.24], [-10.11, -1.1, 35.12], [-4.98, -10.06, 33.96], [-0.42, -0.42, 33.03], [-6.09, -8.87, 31.81], [-9.59, -1.62, 30.94], [-5.59, -9.51, 29.66], [-14.27, -11.23, 29.77], [-7.57, -10.13, 28.5], [-5.98, -11.82, 28.46], [-6.91, -7.95, 27.11], [-10.48, -0.55, 26.39], [-10.21, -4.07, 45.11], [-8.44, -9.07, 44.04], [-9.59, -4.76, 43.04], [-8.0, -6.51, 42.92], [-11.67, -5.35, 41.79], [-10.08, -7.08, 41.8], [-11.12, -2.9, 40.59], [-9.49, -7.72, 39.68], [-10.01, -4.1, 38.46], [-10.6, -6.53, 37.53], [-10.63, -3.42, 36.36], [-8.08, -6.49, 36.25], [-11.62, -5.27, 35.24], [-9.07, -8.34, 35.12], [-9.1, -5.23, 33.96], [-9.7, -7.66, 33.03], [-10.21, -4.04, 31.81], [-8.59, -8.88, 30.82], [-9.45, -4.67, 29.76], [-7.96, -6.5, 29.51], [-11.66, -5.2, 28.68], [-10.05, -7.0, 28.66], [-11.22, -2.72, 27.67], [-9.58, -7.4, 26.45], [-9.18, -11.31, 45.11], [-2.25, -4.24, 44.04], [-8.55, -12.0, 43.04], [-1.81, -1.68, 42.92], [-5.48, -0.52, 41.79], [-3.89, -2.25, 41.8], [-10.09, -10.14, 40.59], [-3.31, -2.89, 39.68], [-8.98, -11.34, 38.46], [-4.41, -1.7, 37.53], [-9.6, -10.67, 36.36], [-1.89, -1.66, 36.25], [-5.44, -0.44, 35.24], [-2.89, -3.51, 35.12], [-2.92, -0.41, 33.96], [-3.51, -2.83, 33.03], [-9.18, -11.28, 31.81], [-2.43, -4.03, 30.93], [-8.73, -11.9, 29.65], [-1.9, -1.53, 29.75], [-5.54, -0.41, 28.46], [-3.96, -2.14, 28.44], [-10.65, -9.73, 25.52], [-3.22, -2.86, 26.38], [-2.99, -6.48, 45.11], [-11.53, -11.48, 44.04], [-12.68, -7.17, 43.04], [-11.09, -8.93, 42.92], [-4.45, -7.76, 41.79], [-13.17, -9.5, 41.8], [-3.91, -5.31, 40.59], [-12.59, -10.13, 39.68], [-2.79, -6.51, 38.46], [-13.69, -8.94, 37.53], [-3.41, -5.84, 36.36], [-11.17, -8.9, 36.25], [-4.41, -7.69, 35.24], [-12.17, -10.75, 35.12], [-12.2, -7.65, 33.96], [-12.79, -10.07, 33.03], [-3.0, -6.45, 31.81], [-11.65, -11.25, 30.86], [-12.27, -7.04, 29.96], [-11.07, -8.88, 29.6], [-4.59, -7.66, 28.53], [-13.2, -9.26, 28.75], [-3.81, -5.29, 27.37], [-13.03, -9.9, 26.6], [-7.12, -1.66, 45.11], [-5.34, -6.65, 44.04], [-6.49, -2.35, 43.04], [-4.91, -4.1, 42.92], [-8.57, -2.94, 41.79], [-6.98, -4.67, 41.8], [-8.03, -0.48, 40.59], [-6.4, -5.31, 39.68], [-6.91, -1.69, 38.46], [-7.5, -4.12, 37.53], [-7.53, -1.01, 36.36], [-4.99, -4.08, 36.25], [-8.53, -2.86, 35.24], [-5.98, -5.93, 35.12], [-6.01, -2.82, 33.96], [-6.6, -5.24, 33.03], [-7.12, -1.62, 31.81], [-5.52, -6.46, 30.87], [-6.49, -2.18, 29.67], [-4.93, -4.03, 29.6], [-8.58, -2.84, 28.55], [-6.96, -4.59, 28.54], [-8.13, -0.19, 27.55], [-6.49, -5.27, 26.35]], "largest_force_eV_per_A": 0.028}, "notes_on_the_results": {"warnings": ["The slab of Ba₂TiSi₂O₈ carries a field, by which its levels are put 0.41 eV lower at the interface than in its middle. The values are less sure for that.", "Alone, the slab of Ba₂TiSi₂O₈ has states deep in its gap, as a face that isn't fully reconstructed does. Its bare levels, the dipole and the work may therefore be far from a real surface's, and so may the line-up where the crystals hardly bond.", "The joined cell has rearranged, moving an atom of O in Ba₂TiSi₂O₈ by 2.1 Å and an atom of Y in YCuS₂ by 1.9 Å, and another search could end elsewhere.", "The crystals have begun to react or mix, and the values include that. These atoms have lost at least half of their shortest bonds to their own crystal, and are bonded to the other: 1 Y of YCuS₂ (from S to O).", "Alone, the slab of Ba₂TiSi₂O₈ has rearranged, moving an atom of O by 2.2 Å. Its bare levels are that slab's, and the work is measured against it."]}, "run_times": ["structure search with the learned potential PET-MAD and D3 (276 atoms): 820 s on 16 vCPUs (Intel Xeon).", "r²SCAN+rVV10 potentials and edges of a bulk crystal in our DFT code, 2 runs (16 to 26 atoms): 5 to 10 s each on 16 vCPUs (AMD EPYC).", "HSE06 band edges of a bulk crystal in our DFT code (26 atoms): 10 s on 60 vCPUs (AMD EPYC).", "HSE06 band edges of a bulk crystal in our DFT code (16 atoms): 10 s on 16 vCPUs (AMD EPYC).", "r²SCAN+rVV10 relaxation of a slab in our DFT code, 3 runs (120 to 276 atoms): 109 to 1,798 s each on 16 vCPUs (AMD EPYC, Intel Xeon).", "r²SCAN+rVV10 single point of a slab in our DFT code, 3 runs (120 to 276 atoms): 154 to 378 s each on 16 vCPUs (AMD EPYC, Intel Xeon)."]}